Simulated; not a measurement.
{"material": "Pnma PtSi(100) on F-43m AlP(110)", "family": "metals on semiconductors and insulators", "design": {"substrate": "AlP", "film": "PtSi", "fit": 1}, "method": "One abrupt interface between two stoichiometric slabs in vacuum, at 0 K, with the film strained to the substrate. Indices are on the axes of each space group's standard setting. Each crystal was relaxed beforehand in r²SCAN+rVV10 in VASP. The learned potential PET-MAD ranked its faces and endings, and with D3 chose the arrangement, and but for magnetic metals and some other magnets set the film's thinning and inner displacements and each slab's far face, which DFT holds as they are. r²SCAN+rVV10 in our DFT code (PAW, 480 eV, dipole correction) relaxed up to 6 Å on each side of the interface, and the same atoms of each slab alone, for up to three pairs of endings. The values are those of the pair with the highest work of separation less the cost of its two cuts, which is the potential's less what the bare slabs gain in DFT. Band edges are those of the unstrained bulk crystals in HSE06, plus any spin–orbit shift from r²SCAN in VASP, lined up by the atoms' potentials in each slab's middle, and followed to the interface along any field there.", "check_against_measurements": {"summary": "The barriers were compared with published measurements on 249 pairs, whatever face was measured and with a pair's two barriers related by its measured gap, and were 0.45 eV off for electrons and 0.53 for holes (root mean square), with the largest misses on wide gaps. Their differences between two substrates under one metal beat predicting none, though for electrons only narrowly without the gaps of over 5 eV, but those between two metals on one substrate didn't: they were 0.44 eV off against 0.38, though 70% of those measured at 0.2 eV or more had the right sign. The works were compared with those of 62 pairs, mostly from liquid drops on ceramics or glass and then raised by 28% (the median by which the solid metals' calculated surface energies exceed their liquids' measured surface tensions), and were 0.76 J/m² too high on average, most of all on nitrides, SiC and diamond, and their differences were worse than predicting none (1.04 against 0.54 J/m²). The dipole is unchecked. Where two metals' barriers were calculated to differ by 0.65 eV or more, the measured difference was typically a third of that, so a ranking of metals is the calculation's, and may not hold in real contacts. The 25 electron barriers that were calculated at 0.6 eV or less, with 1.5 eV or more for holes, were 0.5 eV too low on average. About a fifth of the library was added after this comparison: most of its magnets, ordered alloys and semimetals, every crystal of over 24 atoms, and those with Pr, Nd or a noble gas. Eleven electron barriers with those metals, seven of them Cr's, were then 0.77 eV off, or 0.43 without Cr on BN, which was 2.2 eV too low. Three more were stopped unfinished.", "properties": {"electron barrier": {"bar": "missed, with an error in a change of substrate of 0.63 eV, against a bar of 0.40 and 1.31 for predicting no change", "least_change_taken_as_resolved": "0.65 eV"}, "hole barrier": {"bar": "missed, with an error in a change of substrate of 0.80 eV, against a bar of 0.40 and 1.71 for predicting no change", "least_change_taken_as_resolved": "0.8 eV"}}, "failed": {"a barrier's change between two metals on one substrate": "an error of 0.44 eV, against a bar of 0.40 and 0.38 for predicting no change", "work of separation": "an error in a change of 1.04 J/m², against a bar of 0.45 and 0.54 for predicting no change"}}, "known_limit": "Against measurements of liquid metals on crystals with a gap, this method's works of separation did worse than predicting no change. They are those of ideal, clean faces, and can be many times the measured ones, above all on diamond, SiC and nitrides. Our DFT code often warns that a k-mesh, which is shifted off Γ, lacks the crystal's symmetry. For 107 bulk crystals with that warning, the HSE06 gaps were within 0.1 eV of VASP's. Its effect on the slabs is untested.", "warnings": ["Nothing tests how far the two crystals would react in time, or whether this interface could be grown. Other faces, endings or oxygen contents can give very different values."], "substrate": {"formula": "AlP", "space_group": "F-43m", "lattice_lengths_A": [5.464, 5.464, 5.464], "face": "(110)", "cells_in_the_ending": 1, "outer_planes_before_relaxing": "AlP, AlP at 1.9 Å", "on_the_relaxed_bare_face": "each element's outermost atom lies at a depth of 0.0 Å for P and 0.6 Å for Al", "hse06_gap_eV": 2.27, "r2scan_rvv10_gap_without_spin_orbit_coupling_eV": 1.86, "spin_orbit_coupling_included": false, "bare_ionisation_energy_eV": 6.28, "bare_electron_affinity_eV": 4.02}, "film": {"formula": "PtSi", "space_group": "Pnma", "lattice_lengths_A": [5.611, 3.606, 5.932], "face": "(100)", "cells_in_the_ending": 1, "outer_planes_before_relaxing": "Si, Pt₂ at 1.0 Å, Si at 2.0 Å, Si at 2.8 Å", "on_the_relaxed_bare_face": "each element's outermost atom lies at a depth of 0.0 Å for Si and 0.8 Å for Pt", "note": "The lattice lengths are the unstrained crystal's, and the bare levels the strained film's.", "bare_work_function_eV": 5.07}, "fit": "6 cells of PtSi(100) on 6 of AlP(110), with [010] along [001], in 126.6 Å² and 240 atoms; the film is strained by +1.0% and −2.3% in the plane and +0.8% along its normal", "values": {"electron_barrier_eV": 0.82, "hole_barrier_eV": 1.44, "work_of_separation_J_per_m2": 1.51, "shortest_distance_across_A": 2.2, "interface_dipole_eV": 0.23}, "standard_errors": {}, "definitions": {"electron_barrier_eV": "The substrate's conduction edge less the Fermi level.", "hole_barrier_eV": "The Fermi level less the substrate's valence edge.", "work_of_separation_J_per_m2": "The energy to part the interface into two relaxed slabs, with the film still strained.", "shortest_distance_across_A": "The shortest distance between an atom of the substrate and one of the film.", "interface_dipole_eV": "How far joining raises the film's levels against the substrate's, from where a common vacuum level puts them."}, "search": ["the learned potential PET-MAD, with D3's dispersion, relaxed 32 placings, and has a work of separation of 1.48 J/m² for this one", "AlP ends, before relaxing and in one cell of its face, in AlP, AlP at 1.9 Å", "PtSi ends, before relaxing and in one cell of its face, in Si, Pt₂ at 1.0 Å, Si at 2.0 Å, Si at 2.8 Å"], "other_endings": [], "bonding": "shortest distance across 2.20 Å (Si–P, the film's atom first); contacts within 1.17 times their covalent radii and 0.7 Å of both atoms' shortest: Si–P 3.2 per nm² at 2.20–2.30 Å, Si–Al 3.2 per nm² at 2.46–2.55 Å, Pt–P 2.4 per nm² at 2.47–2.55 Å, Pt–Al 5.5 per nm² at 2.56–2.90 Å", "structure": {"cell_A": [[0.0, 10.927, 0.0], [-11.59, 0.0, 0.0], [0.0, 0.0, 46.08]], "symbols": "Al P Al P Al P Al P Al P Al P Al P Al P Al P Al P Al P Al P Al P Al P Al P Al P Al P Al P Al P Al P Al P Al P Al P Al P Al P Al P Al P Al P Al P Al P Al P Al P Al P Al P Al P Al P Al P Al P Al P Al P Al P Al P Al P Al P Al P Al P Al P Al P Al P Al P Al P Al P Al P Al P Al P Al P Al P Al P Al P Al P Si Pt Pt Si Si Pt Pt Si Si Pt Pt Si Si Pt Pt Si Si Pt Pt Si Si Pt Pt Si Si Pt Pt Si Si Pt Pt Si Si Pt Pt Si Si Pt Pt Si Si Pt Pt Si Si Pt Pt Si Si Pt Pt Si Si Pt Pt Si Si Pt Pt Si Si Pt Pt Si Si Pt Pt Si Si Pt Pt Si Si Pt Pt Si Si Pt Pt Si Si Pt Pt Si Si Pt Pt Si Si Pt Pt Si Si Pt Pt Si Si Pt Pt Si Si Pt Pt Si Si Pt Pt Si Si Pt Pt Si Si Pt Pt Si Si Pt Pt Si", "substrate_atoms": 120, "positions_from_the_learned_potential_A": [[-5.8, 2.33, 7.52], [-7.73, 1.22, 6.91], [-7.73, 0.0, 8.93], [-5.8, 4.1, 9.02], [-5.79, 2.72, 10.96], [-7.73, 1.34, 10.92], [-7.73, 0.0, 12.87], [-5.8, 4.1, 12.87], [-5.8, 2.73, 14.8], [-7.73, 1.37, 14.8], [-7.73, 0.0, 16.73], [-5.8, 4.1, 16.73], [-5.8, 2.73, 18.66], [-7.73, 1.37, 18.66], [-7.73, 10.89, 20.55], [-5.8, 4.08, 20.61], [-5.82, 2.68, 22.54], [-7.72, 1.29, 22.48], [-7.77, 10.84, 24.41], [-5.92, 4.53, 24.0], [-5.8, 7.79, 7.52], [-7.73, 6.69, 6.91], [-7.73, 5.47, 8.93], [-5.8, 9.56, 9.02], [-5.79, 8.18, 10.96], [-7.73, 6.81, 10.92], [-7.73, 5.46, 12.87], [-5.8, 9.56, 12.87], [-5.8, 8.2, 14.8], [-7.73, 6.83, 14.8], [-7.73, 5.46, 16.73], [-5.8, 9.56, 16.73], [-5.8, 8.2, 18.66], [-7.73, 6.83, 18.66], [-7.72, 5.47, 20.57], [-5.77, 9.57, 20.59], [-5.75, 8.13, 22.46], [-7.82, 7.02, 22.36], [-8.01, 5.75, 24.26], [-5.79, 9.46, 24.37], [-1.94, 2.33, 7.52], [-3.87, 1.22, 6.91], [-3.86, 0.0, 8.93], [-1.93, 4.1, 9.02], [-1.93, 2.72, 10.96], [-3.86, 1.34, 10.92], [-3.86, 0.0, 12.87], [-1.93, 4.1, 12.87], [-1.93, 2.73, 14.8], [-3.86, 1.37, 14.8], [-3.86, 0.0, 16.73], [-1.93, 4.1, 16.73], [-1.93, 2.73, 18.66], [-3.86, 1.37, 18.66], [-3.86, 0.04, 20.66], [-1.95, 4.1, 20.61], [-1.97, 2.67, 22.49], [-3.89, 1.32, 22.74], [-3.88, 0.02, 24.89], [-2.03, 4.0, 24.5], [-1.94, 7.79, 7.52], [-3.87, 6.69, 6.91], [-3.86, 5.47, 8.93], [-1.93, 9.56, 9.02], [-1.93, 8.18, 10.96], [-3.86, 6.81, 10.92], [-3.86, 5.46, 12.87], [-1.93, 9.56, 12.87], [-1.93, 8.2, 14.8], [-3.86, 6.83, 14.8], [-3.86, 5.46, 16.73], [-1.93, 9.56, 16.73], [-1.93, 8.2, 18.66], [-3.86, 6.83, 18.66], [-3.88, 5.47, 20.63], [-1.94, 9.56, 20.57], [-1.9, 8.09, 22.41], [-3.82, 6.8, 22.61], [-3.83, 5.59, 24.73], [-1.89, 9.62, 24.13], [-9.66, 2.33, 7.52], [-0.0, 1.22, 6.91], [-0.0, 0.0, 8.93], [-9.66, 4.1, 9.02], [-9.66, 2.72, 10.96], [-11.59, 1.34, 10.92], [0.0, 0.0, 12.87], [-9.66, 4.1, 12.87], [-9.66, 2.73, 14.8], [0.0, 1.37, 14.8], [0.0, 0.0, 16.73], [-9.66, 4.1, 16.73], [-9.66, 2.73, 18.66], [0.0, 1.37, 18.66], [-0.02, 10.92, 20.52], [-9.63, 4.11, 20.59], [-9.57, 2.7, 22.48], [-11.56, 1.48, 22.32], [-0.03, 0.15, 24.18], [-9.42, 3.85, 24.53], [-9.66, 7.79, 7.52], [-0.0, 6.69, 6.91], [-0.0, 5.47, 8.93], [-9.66, 9.56, 9.02], [-9.66, 8.18, 10.96], [-11.59, 6.81, 10.92], [0.0, 5.46, 12.87], [-9.66, 9.56, 12.87], [-9.66, 8.2, 14.8], [0.0, 6.83, 14.8], [0.0, 5.46, 16.73], [-9.66, 9.56, 16.73], [-9.66, 8.2, 18.66], [0.0, 6.83, 18.66], [-11.58, 5.44, 20.59], [-9.7, 9.58, 20.58], [-9.77, 8.29, 22.55], [-11.56, 6.74, 22.59], [-11.3, 5.2, 24.37], [-9.83, 9.6, 24.54], [-5.86, 10.66, 39.17], [-4.61, 1.55, 38.34], [-2.29, 10.65, 38.24], [-1.07, 1.55, 37.38], [-3.99, 10.66, 36.51], [-5.3, 1.55, 35.48], [-1.72, 10.66, 35.4], [-3.03, 1.55, 34.52], [-5.89, 10.66, 33.63], [-4.58, 1.55, 32.68], [-2.37, 10.66, 32.61], [-1.07, 1.54, 31.66], [-3.95, 10.69, 30.79], [-5.24, 1.62, 29.87], [-1.66, 10.7, 29.85], [-2.99, 1.59, 28.83], [-5.98, 10.59, 27.96], [-4.7, 1.4, 27.01], [-2.41, 10.77, 27.08], [-0.86, 1.4, 26.1], [-0.06, 10.66, 39.17], [-10.4, 1.55, 38.34], [-8.09, 10.65, 38.24], [-6.86, 1.55, 37.38], [-9.79, 10.66, 36.51], [-11.09, 1.55, 35.48], [-7.52, 10.66, 35.4], [-8.83, 1.55, 34.52], [-0.09, 10.66, 33.63], [-10.38, 1.55, 32.68], [-8.17, 10.66, 32.61], [-6.86, 1.54, 31.66], [-9.75, 10.67, 30.79], [-11.04, 1.61, 29.93], [-7.46, 10.69, 29.87], [-8.74, 1.56, 28.9], [-0.1, 10.61, 27.93], [-10.32, 1.48, 27.15], [-8.18, 10.52, 27.02], [-6.91, 1.51, 26.1], [-5.86, 3.38, 39.17], [-4.61, 5.19, 38.34], [-2.29, 3.37, 38.24], [-1.07, 5.19, 37.38], [-3.99, 3.38, 36.51], [-5.3, 5.2, 35.48], [-1.72, 3.37, 35.4], [-3.03, 5.19, 34.52], [-5.89, 3.38, 33.63], [-4.58, 5.19, 32.68], [-2.37, 3.37, 32.61], [-1.07, 5.18, 31.66], [-3.92, 3.41, 30.79], [-5.25, 5.26, 29.92], [-1.65, 3.41, 29.72], [-2.95, 5.25, 28.98], [-5.89, 3.25, 27.93], [-4.47, 5.09, 27.18], [-2.32, 3.12, 26.79], [-1.23, 5.17, 26.33], [-0.06, 3.38, 39.17], [-10.4, 5.19, 38.34], [-8.09, 3.37, 38.24], [-6.86, 5.19, 37.38], [-9.79, 3.38, 36.51], [-11.09, 5.2, 35.48], [-7.52, 3.37, 35.4], [-8.83, 5.19, 34.52], [-0.09, 3.38, 33.63], [-10.38, 5.19, 32.68], [-8.17, 3.37, 32.61], [-6.86, 5.18, 31.66], [-9.73, 3.43, 30.78], [-11.04, 5.25, 29.85], [-7.48, 3.44, 29.73], [-8.8, 5.23, 28.73], [-0.05, 3.32, 27.88], [-10.54, 5.29, 26.95], [-8.24, 3.4, 26.74], [-6.5, 4.81, 26.08], [-5.86, 7.02, 39.17], [-4.61, 8.84, 38.34], [-2.29, 7.01, 38.24], [-1.07, 8.83, 37.38], [-3.99, 7.02, 36.51], [-5.3, 8.84, 35.48], [-1.72, 7.02, 35.4], [-3.03, 8.84, 34.52], [-5.89, 7.02, 33.63], [-4.58, 8.83, 32.68], [-2.37, 7.01, 32.61], [-1.07, 8.82, 31.66], [-3.96, 7.07, 30.81], [-5.27, 8.89, 29.89], [-1.66, 7.11, 29.82], [-3.0, 8.89, 28.83], [-5.79, 6.96, 27.84], [-4.59, 8.87, 27.05], [-2.47, 6.98, 26.97], [-1.31, 8.83, 26.13], [-0.06, 7.02, 39.17], [-10.4, 8.84, 38.34], [-8.09, 7.01, 38.24], [-6.86, 8.83, 37.38], [-9.79, 7.02, 36.51], [-11.09, 8.84, 35.48], [-7.52, 7.02, 35.4], [-8.83, 8.84, 34.52], [-0.09, 7.02, 33.63], [-10.38, 8.83, 32.68], [-8.17, 7.01, 32.61], [-6.86, 8.82, 31.66], [-9.7, 7.05, 30.74], [-11.04, 8.89, 29.78], [-7.48, 7.07, 29.59], [-8.81, 8.86, 28.76], [-0.15, 7.09, 27.93], [-10.5, 8.81, 26.81], [-7.97, 6.64, 26.63], [-6.89, 8.68, 26.17]], "relaxed_positions_A": [[-5.8, 2.33, 7.52], [-7.73, 1.22, 6.91], [-7.73, 0.0, 8.93], [-5.8, 4.1, 9.02], [-5.79, 2.72, 10.96], [-7.73, 1.34, 10.92], [-7.73, 0.0, 12.87], [-5.8, 4.1, 12.87], [-5.8, 2.73, 14.8], [-7.73, 1.37, 14.8], [-7.73, 0.0, 16.73], [-5.8, 4.1, 16.73], [-5.8, 2.73, 18.66], [-7.73, 1.37, 18.66], [-7.71, 10.87, 20.55], [-5.79, 4.07, 20.61], [-5.82, 2.7, 22.57], [-7.69, 1.26, 22.48], [-7.77, 10.81, 24.41], [-5.91, 4.55, 24.04], [-5.8, 7.79, 7.52], [-7.73, 6.69, 6.91], [-7.73, 5.47, 8.93], [-5.8, 9.56, 9.02], [-5.79, 8.18, 10.96], [-7.73, 6.81, 10.92], [-7.73, 5.46, 12.87], [-5.8, 9.56, 12.87], [-5.8, 8.2, 14.8], [-7.73, 6.83, 14.8], [-7.73, 5.46, 16.73], [-5.8, 9.56, 16.73], [-5.8, 8.2, 18.66], [-7.73, 6.83, 18.66], [-7.71, 5.47, 20.58], [-5.75, 9.56, 20.59], [-5.72, 8.12, 22.47], [-7.81, 7.03, 22.35], [-8.0, 5.77, 24.26], [-5.75, 9.44, 24.4], [-1.94, 2.33, 7.52], [-3.87, 1.22, 6.91], [-3.86, 0.0, 8.93], [-1.93, 4.1, 9.02], [-1.93, 2.72, 10.96], [-3.86, 1.34, 10.92], [-3.86, 0.0, 12.87], [-1.93, 4.1, 12.87], [-1.93, 2.73, 14.8], [-3.86, 1.37, 14.8], [-3.86, 0.0, 16.73], [-1.93, 4.1, 16.73], [-1.93, 2.73, 18.66], [-3.86, 1.37, 18.66], [-3.85, 0.04, 20.68], [-1.95, 4.1, 20.62], [-1.97, 2.68, 22.52], [-3.89, 1.31, 22.76], [-3.84, 0.01, 24.92], [-2.07, 4.01, 24.55], [-1.94, 7.79, 7.52], [-3.87, 6.69, 6.91], [-3.86, 5.47, 8.93], [-1.93, 9.56, 9.02], [-1.93, 8.18, 10.96], [-3.86, 6.81, 10.92], [-3.86, 5.46, 12.87], [-1.93, 9.56, 12.87], [-1.93, 8.2, 14.8], [-3.86, 6.83, 14.8], [-3.86, 5.46, 16.73], [-1.93, 9.56, 16.73], [-1.93, 8.2, 18.66], [-3.86, 6.83, 18.66], [-3.87, 5.46, 20.64], [-1.93, 9.56, 20.57], [-1.89, 8.09, 22.42], [-3.8, 6.78, 22.63], [-3.85, 5.62, 24.79], [-1.88, 9.65, 24.13], [-9.66, 2.33, 7.52], [-0.0, 1.22, 6.91], [-0.0, 0.0, 8.93], [-9.66, 4.1, 9.02], [-9.66, 2.72, 10.96], [-11.59, 1.34, 10.92], [0.0, 0.0, 12.87], [-9.66, 4.1, 12.87], [-9.66, 2.73, 14.8], [0.0, 1.37, 14.8], [0.0, 0.0, 16.73], [-9.66, 4.1, 16.73], [-9.66, 2.73, 18.66], [0.0, 1.37, 18.66], [-0.01, 10.92, 20.54], [-9.62, 4.1, 20.6], [-9.54, 2.68, 22.48], [-11.55, 1.5, 22.33], [-0.02, 0.18, 24.2], [-9.36, 3.84, 24.52], [-9.66, 7.79, 7.52], [-0.0, 6.69, 6.91], [-0.0, 5.47, 8.93], [-9.66, 9.56, 9.02], [-9.66, 8.18, 10.96], [-11.59, 6.81, 10.92], [0.0, 5.46, 12.87], [-9.66, 9.56, 12.87], [-9.66, 8.2, 14.8], [0.0, 6.83, 14.8], [0.0, 5.46, 16.73], [-9.66, 9.56, 16.73], [-9.66, 8.2, 18.66], [0.0, 6.83, 18.66], [-11.57, 5.43, 20.61], [-9.7, 9.58, 20.59], [-9.78, 8.28, 22.56], [-11.55, 6.71, 22.62], [-11.23, 5.19, 24.43], [-9.84, 9.61, 24.54], [-5.88, 10.7, 39.19], [-4.63, 1.59, 38.36], [-2.31, 10.69, 38.25], [-1.09, 1.59, 37.4], [-4.01, 10.7, 36.53], [-5.32, 1.6, 35.5], [-1.74, 10.7, 35.41], [-3.05, 1.59, 34.54], [-5.91, 10.7, 33.65], [-4.61, 1.59, 32.7], [-2.39, 10.7, 32.63], [-1.09, 1.58, 31.67], [-3.98, 10.75, 30.82], [-5.25, 1.68, 29.91], [-1.68, 10.76, 29.89], [-3.0, 1.63, 28.83], [-6.0, 10.62, 28.0], [-4.67, 1.38, 27.02], [-2.44, 10.66, 27.14], [-0.97, 1.37, 26.14], [-0.08, 10.7, 39.19], [-10.42, 1.59, 38.36], [-8.11, 10.69, 38.25], [-6.89, 1.59, 37.4], [-9.81, 10.7, 36.53], [-11.11, 1.6, 35.5], [-7.54, 10.7, 35.41], [-8.85, 1.59, 34.54], [-0.11, 10.7, 33.65], [-10.4, 1.59, 32.7], [-8.19, 10.7, 32.63], [-6.89, 1.58, 31.67], [-9.78, 10.75, 30.8], [-11.04, 1.71, 29.96], [-7.49, 10.76, 29.88], [-8.75, 1.64, 28.84], [-0.13, 10.58, 27.95], [-10.39, 1.44, 27.16], [-8.17, 10.51, 26.98], [-6.85, 1.5, 26.06], [-5.88, 3.42, 39.19], [-4.63, 5.23, 38.36], [-2.31, 3.41, 38.25], [-1.09, 5.23, 37.4], [-4.01, 3.42, 36.53], [-5.32, 5.24, 35.5], [-1.74, 3.41, 35.41], [-3.05, 5.23, 34.54], [-5.91, 3.42, 33.65], [-4.61, 5.23, 32.7], [-2.39, 3.41, 32.63], [-1.09, 5.22, 31.67], [-3.94, 3.47, 30.8], [-5.25, 5.33, 29.95], [-1.66, 3.46, 29.79], [-2.95, 5.27, 28.95], [-5.9, 3.23, 27.95], [-4.54, 5.1, 27.22], [-2.36, 3.18, 26.86], [-1.21, 5.21, 26.32], [-0.08, 3.42, 39.19], [-10.42, 5.23, 38.36], [-8.11, 3.41, 38.25], [-6.89, 5.23, 37.4], [-9.81, 3.42, 36.53], [-11.11, 5.24, 35.5], [-7.54, 3.41, 35.41], [-8.85, 5.23, 34.54], [-0.11, 3.42, 33.65], [-10.4, 5.23, 32.7], [-8.19, 3.41, 32.63], [-6.89, 5.22, 31.67], [-9.72, 3.49, 30.78], [-11.04, 5.3, 29.9], [-7.46, 3.51, 29.75], [-8.79, 5.27, 28.73], [-0.08, 3.3, 27.94], [-10.55, 5.26, 27.04], [-8.26, 3.27, 26.75], [-6.58, 4.78, 26.13], [-5.88, 7.06, 39.19], [-4.63, 8.88, 38.36], [-2.31, 7.05, 38.25], [-1.09, 8.87, 37.4], [-4.01, 7.06, 36.53], [-5.32, 8.88, 35.5], [-1.74, 7.06, 35.41], [-3.05, 8.88, 34.54], [-5.91, 7.06, 33.65], [-4.61, 8.87, 32.7], [-2.39, 7.06, 32.63], [-1.09, 8.87, 31.67], [-3.98, 7.14, 30.83], [-5.29, 8.96, 29.92], [-1.68, 7.13, 29.83], [-3.03, 8.91, 28.86], [-5.85, 6.97, 27.86], [-4.64, 8.87, 27.07], [-2.49, 6.98, 26.96], [-1.27, 8.8, 26.1], [-0.08, 7.06, 39.19], [-10.42, 8.88, 38.36], [-8.11, 7.05, 38.25], [-6.89, 8.87, 37.4], [-9.81, 7.06, 36.53], [-11.11, 8.88, 35.5], [-7.54, 7.06, 35.41], [-8.85, 8.88, 34.54], [-0.11, 7.06, 33.65], [-10.4, 8.87, 32.7], [-8.19, 7.06, 32.63], [-6.89, 8.87, 31.67], [-9.73, 7.11, 30.77], [-11.05, 8.96, 29.82], [-7.5, 7.13, 29.64], [-8.83, 8.92, 28.75], [-0.15, 7.11, 27.95], [-10.5, 8.81, 26.81], [-8.04, 6.66, 26.65], [-6.9, 8.66, 26.16]], "largest_force_eV_per_A": 0.077}, "run_times": ["structure search with the learned potential PET-MAD and D3 (240 atoms): 421 s on 16 vCPUs (AMD EPYC).", "r²SCAN+rVV10 potentials and edges of a bulk crystal in our DFT code (2 atoms): 12 s on 16 vCPUs (AMD EPYC).", "HSE06 band edges of a bulk crystal in our DFT code (2 atoms): 4 s on 16 vCPUs (AMD EPYC).", "r²SCAN+rVV10 relaxation of a slab in our DFT code, 3 runs (120 to 240 atoms): 101 to 865 s each on 16 vCPUs (AMD EPYC, Intel Xeon).", "r²SCAN+rVV10 single point of a slab in our DFT code (240 atoms): 550 s on 60 vCPUs (Intel Xeon).", "r²SCAN+rVV10 single point of a slab in our DFT code, 2 runs (120 atoms): 162 to 389 s each on 16 vCPUs (Intel Xeon)."]}